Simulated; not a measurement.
{"material": "amorphous Al₃₄Sr₂₇Si₂₀Mg₁₉ oxide", "family": "silicate, aluminate and oxynitride glasses", "design": {"Al": 34, "Mg": 19, "Sr": 27, "La": 0, "Y": 0, "Sc": 0, "Ta": 0, "Ti": 0, "nitrogen": 0}, "nominal_atomic_percent": {"Al": 14.35, "Sr": 11.39, "Si": 8.44, "Mg": 8.02, "O": 57.81}, "method": "One small cell of this glass, which a learned potential quenched from the melt. r²SCAN in the DFT code relaxed the atoms without spin, in a cell whose volume the potential had set, and HSE06 was run on the result. A gap lies between a cell's highest filled and lowest empty levels at Γ, so tail and defect states count. The formation energy is from the elements' crystals and O₂ and N₂ molecules, with no correction. The quench is many orders of magnitude faster than any real melt's, and the glass has no hydrogen or pores, so a deposited film may be denser or lighter. This composition may crystallise or unmix when it is really melted.", "check_against_measurements": "None of these values has been checked against measurements.", "atoms_in_the_cell": {"Al": 12, "Mg": 7, "O": 48, "Si": 7, "Sr": 9}, "shows_crystalline_order": false, "formation_energy_ev_per_atom": -3.114, "r2scan_gap_ev": 3.912, "hse06_gap_ev": 4.968, "relaxation": {"converged": true, "steps": 5, "energy_change_ev": -0.064, "largest_force_left_ev_per_angstrom": 0.065}, "structure_from_the_learned_potential": {"cubic_cell_side_angstrom": 10.458, "positions_angstrom": {"Al": [[2.1, 4.348, 7.014], [10.074, 7.252, 10.352], [5.448, 8.133, 5.686], [3.153, 10.435, 4.66], [6.811, 3.477, 8.441], [6.112, 6.156, 3.379], [0.542, 9.652, 8.616], [7.134, 6.974, 1.073], [4.156, 2.22, 6.998], [8.435, 9.274, 6.485], [2.182, 6.974, 8.738], [2.259, 2.055, 9.341]], "Mg": [[8.004, 9.24, 9.397], [0.478, 4.272, 4.129], [9.131, 7.128, 3.984], [4.113, 7.589, 1.213], [4.654, 5.67, 6.869], [9.43, 1.732, 2.835], [6.545, 7.021, 8.505]], "O": [[9.752, 10.117, 2.812], [1.132, 0.709, 9.355], [1.975, 8.677, 8.319], [0.523, 6.439, 9.107], [8.542, 3.602, 8.447], [3.769, 1.59, 8.569], [8.54, 5.604, 5.054], [5.201, 9.001, 2.321], [9.572, 8.818, 5.019], [2.661, 2.867, 0.48], [3.753, 3.871, 6.473], [5.622, 6.097, 1.619], [7.843, 0.586, 6.524], [8.627, 6.313, 0.351], [2.622, 6.041, 7.264], [5.132, 7.592, 7.329], [9.157, 3.676, 3.346], [6.568, 4.459, 3.712], [7.012, 8.787, 5.41], [6.594, 7.993, 10.223], [0.625, 7.512, 1.307], [9.912, 9.987, 7.352], [3.516, 0.551, 3.006], [7.957, 3.099, 5.628], [1.541, 9.681, 4.392], [3.479, 1.35, 5.661], [0.488, 6.226, 3.571], [7.518, 7.217, 2.829], [1.619, 3.314, 8.328], [8.104, 8.023, 7.778], [5.381, 1.084, 1.329], [6.002, 2.393, 7.117], [6.241, 1.438, 4.532], [0.69, 4.341, 6.015], [4.045, 9.091, 5.268], [9.912, 8.981, 9.935], [7.938, 1.67, 1.446], [6.404, 2.933, 10.12], [10.14, 1.166, 4.74], [3.441, 9.681, 0.648], [2.08, 3.478, 3.153], [5.136, 6.564, 4.809], [6.938, 0.347, 9.727], [2.846, 6.643, 2.469], [3.473, 6.812, 9.919], [0.331, 2.288, 1.49], [6.006, 5.056, 8.299], [1.024, 4.877, 1.304]], "Si": [[1.572, 3.313, 1.631], [6.717, 1.458, 0.394], [10.407, 10.082, 4.33], [1.312, 6.309, 2.137], [6.994, 1.765, 5.888], [8.028, 4.212, 4.405], [4.39, 10.303, 1.81]], "Sr": [[4.285, 9.522, 8.797], [2.438, 7.299, 4.937], [4.439, 4.636, 10.4], [4.386, 2.852, 3.816], [7.193, 9.919, 3.3], [9.411, 5.645, 7.358], [10.033, 2.007, 7.082], [9.02, 3.801, 0.452], [1.053, 10.121, 1.178]]}}, "structure_relaxed_by_dft": {"cubic_cell_side_angstrom": 10.458, "positions_angstrom": {"Al": [[2.086, 4.372, 7.045], [10.071, 7.249, 10.343], [5.443, 8.133, 5.679], [3.143, 10.423, 4.666], [6.798, 3.466, 8.434], [6.128, 6.145, 3.376], [0.55, 9.658, 8.613], [7.131, 6.974, 1.06], [4.147, 2.229, 6.98], [8.44, 9.273, 6.485], [2.178, 6.984, 8.758], [2.252, 2.07, 9.338]], "Mg": [[7.993, 9.248, 9.403], [0.515, 4.244, 4.146], [9.149, 7.108, 3.982], [4.103, 7.589, 1.208], [4.645, 5.677, 6.878], [9.439, 1.754, 2.825], [6.541, 7.031, 8.491]], "O": [[9.763, 10.149, 2.788], [1.117, 0.736, 9.34], [1.995, 8.693, 8.375], [0.512, 6.438, 9.092], [8.527, 3.6, 8.447], [3.756, 1.604, 8.554], [8.51, 5.61, 5.073], [5.216, 8.983, 2.317], [9.546, 8.83, 4.984], [2.68, 2.861, 0.491], [3.737, 3.885, 6.504], [5.62, 6.09, 1.615], [7.837, 0.586, 6.57], [8.619, 6.311, 0.325], [2.617, 6.064, 7.271], [5.128, 7.595, 7.32], [9.189, 3.685, 3.378], [6.588, 4.441, 3.693], [7.002, 8.794, 5.411], [6.579, 7.989, 10.214], [0.621, 7.503, 1.301], [9.947, 9.969, 7.316], [3.51, 0.509, 3.005], [7.954, 3.087, 5.625], [1.525, 9.685, 4.393], [3.469, 1.356, 5.647], [0.495, 6.204, 3.572], [7.536, 7.208, 2.817], [1.607, 3.362, 8.373], [8.103, 8.028, 7.785], [5.381, 1.083, 1.365], [5.988, 2.392, 7.11], [6.245, 1.394, 4.545], [0.685, 4.352, 6.032], [4.03, 9.072, 5.258], [9.911, 8.977, 9.926], [7.928, 1.712, 1.449], [6.38, 2.933, 10.114], [10.129, 1.174, 4.738], [3.457, 9.677, 0.646], [2.11, 3.463, 3.152], [5.149, 6.562, 4.799], [6.916, 0.345, 9.757], [2.837, 6.683, 2.488], [3.456, 6.784, 9.944], [0.342, 2.305, 1.485], [5.995, 5.056, 8.302], [1.059, 4.88, 1.304]], "Si": [[1.59, 3.315, 1.632], [6.702, 1.472, 0.411], [10.395, 10.095, 4.312], [1.314, 6.315, 2.141], [6.992, 1.753, 5.899], [8.04, 4.208, 4.415], [4.398, 10.28, 1.816]], "Sr": [[4.306, 9.554, 8.797], [2.419, 7.305, 4.947], [4.434, 4.64, 10.363], [4.429, 2.774, 3.74], [7.212, 9.889, 3.305], [9.397, 5.642, 7.366], [10.038, 1.986, 7.081], [9.041, 3.815, 0.422], [1.066, 10.118, 1.165]]}}, "run_times": ["a learned potential's quench at 7 K/ps in LAMMPS, 4 melts to a run, 4 runs (403 atoms): 3,162 to 3,589 s each on 4 vCPUs (AMD EPYC, Intel Xeon).", "a learned potential's quench of 6 small cells in LAMMPS (81 atoms): 229 s on 4 vCPUs (AMD EPYC).", "r²SCAN relaxation, 6 runs (81 to 83 atoms): 19 to 75 s each on 16 vCPUs (AMD EPYC, Intel Xeon).", "r²SCAN single point, 6 runs (81 to 83 atoms): 5 to 15 s each on 16 vCPUs (AMD EPYC, Intel Xeon).", "HSE06 single point, 6 runs (81 to 83 atoms): 14 to 27 s each on 16 vCPUs (AMD EPYC, Intel Xeon)."]}